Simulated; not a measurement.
{"material": "amorphous Ge₂₄Sb₂₀Se₅₀.₄Te₅.₆", "family": "chalcogenide glasses", "design": {"Ge": 24, "As": 0, "Sb": 20, "Si": 0, "Ga": 0, "chalcogens": {"Se": 90, "Te": 10}}, "nominal_atomic_percent": {"Ge": 24, "Sb": 20, "Se": 50.4, "Te": 5.6}, "method": "One small cell of this glass, which a learned potential quenched from the melt. r²SCAN-D3 in the DFT code relaxed the atoms without spin, in a cell whose volume the potential had set, and HSE06 was run on the result. A gap lies between a cell's highest filled and lowest empty levels at Γ. The gap without tail states leaves about four orbitals per hundred atoms out of each band. The formation energy is from the elements' crystals, with no correction. The quench is many orders of magnitude faster than any real melt's, and the glass has no hydrogen or pores, so a deposited film may be denser or lighter. This composition may crystallise or unmix when it is really melted. In tests r²SCAN-D3 lowered the potential's resting cells by 20 to 75 meV/atom, so the potential's structures are approximate.", "check_against_measurements": "None of these values has been checked against measurements.", "atoms_in_the_cell": {"Ge": 19, "Sb": 16, "Se": 40, "Te": 5}, "shows_crystalline_order": false, "formation_energy_ev_per_atom": -0.142, "r2scan_gap_ev": 1.04, "r2scan_gap_without_tail_states_ev": 1.531, "hse06_gap_ev": 1.34, "hse06_gap_without_tail_states_ev": 1.897, "relaxation": {"converged": true, "steps": 18, "energy_change_ev": -3.3, "largest_force_left_ev_per_angstrom": 0.043}, "structure_from_the_learned_potential": {"cubic_cell_side_angstrom": 13.432, "positions_angstrom": {"Ge": [[4.675, 8.969, 9.361], [2.064, 7.694, 12.167], [8.398, 8.073, 4.631], [12.24, 5.771, 11.395], [12.569, 2.568, 9.848], [0.159, 6.019, 6.232], [7.188, 1.129, 4.251], [4.9, 8.744, 2.085], [10.059, 0.347, 3.067], [5.556, 10.528, 12.421], [0.262, 5.263, 0.262], [3.107, 10.464, 1.707], [4.699, 7.583, 5.298], [10.865, 10.94, 5.28], [8.951, 10.653, 1.771], [5.206, 1.328, 6.833], [7.613, 4.603, 3.856], [5.753, 2.115, 10.034], [2.34, 3.301, 8.031]], "Sb": [[1.259, 12.945, 9.1], [6.419, 3.762, 0.65], [0.693, 2.128, 1.857], [8.707, 7.51, 11.493], [7.344, 11.438, 7.753], [2.833, 12.635, 0.021], [9.169, 3.683, 9.493], [2.692, 0.07, 4.168], [4.362, 5.556, 11.202], [12.821, 11.503, 2.305], [7.823, 0.288, 12.712], [1.038, 6.814, 2.472], [10.822, 0.029, 7.785], [11.304, 5.414, 3.772], [11.711, 9.121, 12.864], [1.503, 9.166, 7.885]], "Se": [[1.049, 1.427, 7.331], [0.216, 4.354, 4.518], [11.558, 9.465, 3.405], [5.408, 1.173, 12.317], [13.265, 8.124, 10.956], [6.187, 8.414, 0.092], [7.751, 5.771, 1.828], [0.453, 11.41, 7.156], [7.465, 1.928, 6.579], [6.923, 12.076, 1.103], [8.795, 12.962, 9.285], [2.216, 10.933, 3.873], [6.724, 9.993, 9.999], [1.336, 8.97, 0.885], [4.733, 0.149, 8.809], [12.257, 13.239, 4.205], [8.781, 11.803, 4.082], [10.988, 2.722, 7.78], [9.799, 9.881, 11.328], [5.754, 3.113, 3.518], [3.373, 3.196, 10.236], [9.663, 3.484, 4.412], [4.895, 6.647, 8.901], [11.276, 6.572, 6.137], [10.705, 3.054, 11.455], [0.95, 5.256, 8.36], [8.554, 2.298, 0.764], [6.862, 4.773, 11.584], [6.133, 9.353, 4.114], [12.231, 13.41, 10.05], [3.171, 9.716, 11.111], [3.823, 0.672, 1.892], [12.098, 3.61, 1.114], [3.951, 9.971, 7.339], [5.144, 13.057, 5.105], [10.609, 12.405, 0.952], [10.635, 6.701, 13.2], [0.407, 0.232, 0.064], [3.999, 3.375, 6.357], [1.312, 7.995, 5.546]], "Te": [[2.393, 3.721, 0.265], [10.21, 6.343, 9.327], [9.164, 9.354, 7.03], [3.898, 6.371, 2.786], [7.022, 6.095, 5.949]]}}, "structure_relaxed_by_dft": {"cubic_cell_side_angstrom": 13.432, "positions_angstrom": {"Ge": [[4.877, 9.4, 9.543], [2.196, 7.658, 11.767], [8.002, 8.168, 4.494], [12.228, 5.865, 11.436], [12.433, 2.542, 9.953], [0.009, 5.948, 6.201], [7.027, 1.009, 4.107], [4.647, 8.489, 2.11], [10.524, 0.413, 2.937], [5.482, 10.76, 13.289], [0.221, 5.42, 0.239], [3.145, 10.537, 1.23], [4.508, 7.088, 5.347], [10.968, 10.88, 5.697], [8.663, 10.789, 2.649], [5.007, 1.506, 6.74], [7.679, 4.466, 3.943], [6.217, 2.101, 10.153], [2.096, 2.835, 8.234]], "Sb": [[1.171, 12.705, 8.97], [6.575, 3.686, 0.724], [0.715, 2.243, 1.575], [8.759, 7.778, 11.239], [7.196, 11.736, 7.703], [2.407, 12.824, 13.242], [8.989, 3.821, 9.38], [2.495, 13.352, 4.05], [5.188, 5.815, 11.441], [12.704, 11.109, 2.371], [7.838, 0.113, 13.032], [1.093, 6.823, 2.486], [10.975, 0.18, 7.715], [11.195, 5.272, 3.544], [11.851, 9.389, 12.508], [1.859, 8.721, 8.054]], "Se": [[0.77, 0.906, 7.055], [0.206, 4.493, 4.271], [11.526, 9.336, 3.821], [5.553, 1.123, 12.383], [13.323, 8.069, 10.692], [6.314, 8.532, 0.362], [7.946, 5.665, 1.924], [0.301, 10.729, 7.539], [7.287, 1.985, 6.449], [6.759, 12.225, 1.641], [8.83, 13.157, 9.13], [2.294, 10.815, 3.53], [6.777, 10.676, 10.081], [1.519, 8.735, 0.543], [4.724, 0.472, 8.839], [12.699, 13.098, 4.038], [9.188, 12.408, 4.6], [11.095, 2.817, 7.769], [10.061, 10.106, 10.903], [5.761, 3.144, 3.384], [4.373, 3.766, 10.139], [9.726, 3.27, 4.418], [5.357, 7.112, 9.188], [11.134, 6.414, 6.019], [10.356, 2.821, 11.296], [0.708, 5.02, 8.231], [8.639, 2.161, 0.97], [7.679, 5.008, 11.766], [5.684, 9.155, 4.296], [12.204, 13.266, 10.024], [3.19, 9.875, 11.152], [3.503, 0.704, 1.753], [12.017, 3.74, 1.062], [4.046, 10.033, 7.415], [4.974, 13.111, 5.095], [10.366, 11.88, 1.149], [10.631, 7.109, 13.139], [13.37, 0.217, 0.102], [3.504, 3.242, 6.201], [1.359, 7.873, 5.634]], "Te": [[2.109, 3.677, 13.046], [10.197, 6.501, 9.205], [8.824, 9.445, 6.847], [3.743, 5.878, 2.836], [7.11, 5.947, 5.983]]}}, "run_times": ["a learned potential's quench at 0.5 K/ps in LAMMPS, 4 melts to a run, 4 runs (399 to 401 atoms): 7,008 to 7,135 s each on 4 vCPUs (AMD EPYC).", "a learned potential's quench of 6 small cells in LAMMPS (79 atoms): 231 s on 4 vCPUs (AMD EPYC).", "r²SCAN-D3 relaxation, 6 runs (79 to 82 atoms): 222 to 714 s each on 16 vCPUs (AMD EPYC, Intel Xeon).", "r²SCAN-D3 single point, 6 runs (79 to 82 atoms): 10 to 16 s each on 16 vCPUs (AMD EPYC).", "HSE06 single point, 6 runs (79 to 82 atoms): 23 to 76 s each on 16 vCPUs (AMD EPYC, Intel Xeon)."]}